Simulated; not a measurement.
{"subject": "Diffusion of Cu along the (10-13)[1-210] symmetric tilt boundary of Ru (hcp)", "series": ["Solutes and the host's own atoms diffusing along the (10-13)[1-210] symmetric tilt boundary of Ru (hcp), in which the moving element changes", "Diffusion of Cu along grain boundaries of Ru (hcp), in which the boundary changes", "Diffusion of Cu along the (10-13)[1-210] symmetric tilt boundary of metals, in which the host changes"], "method": "Plane-wave PAW r²SCAN, at a cutoff of 450 eV, with no spin–orbit coupling, zero-point energy, tunnelling or entropy. The periodic cell has 132 sites and one defect, 8.1 Å from its images. Its size is fixed, as are the atoms at its second boundary, 13.5 Å away. The perfect crystal's cell has 96 sites, and meshes that are about as dense. A learned potential proposed the defect's forms and the hops between them, some of several atoms at once, within about 4.5 Å of the boundary. An optimiser of ours then relaxed on r²SCAN's forces the forms that might be lowest, and the forms and saddles of the lowest routes, aiming at 0.03 eV/Å, on 6 k-points and with a Gaussian smearing of 0.25 eV. Those runs had no spin. It passed by those of the host's hops that the potential, corrected by the case's DFT results, put about 0.3 eV or more under their route's top. Each relaxed hop was traced from end to end, in steps that move no atom by more than about 1 Å, so a short one may have no points but its ends and its top. No frequencies were calculated. Each energy is a single point on 30 k-points, with a search for lower electronic states, extrapolated from a smearing of 0.15 eV. There the program solves a few k-points and interpolates to the rest, and the search's trials take a coarser mesh. The other methods are such single points on r²SCAN's deciding structures, on 30 k-points, scaled to their own volume of Ru: PBEsol (360 eV, lengths × 0.9954) and RPBE (360 eV, lengths × 1.0116). Lengths, charges and moments are r²SCAN's. A route is a chain of hops that carries Cu on without end, at least partly along the named direction, and its migration barrier is its highest point over that defect's lowest form. A guest and its vacancy or extra atom travel together, within about half the cell's width, so routes on which they part are left out. Each activation energy counts from the lowest state in its own cell, so where the boundary binds the mover it can have a higher one than the crystal and still carry more. An activation energy adds the cost of forming that defect from the lowest state of Cu in the same cell, with the host's atoms taken from or given to the perfect crystal.", "known_errors": "In random cases without a gap, a second search, twice as hard and on another potential, changed the easiest direction's value by 0.03 eV on average (2% of the mean value), and by over 0.1 eV in 4 of 32, and the other direction's by 0.02 eV on average (1% of the mean value), and by over 0.1 eV in 3 of 32. In tests, mostly of metals' grain boundaries, a new search in a cell of about twice the area changed the easiest direction's value by 0.15 eV on average (8% of the mean value), and by over 0.1 eV in 7 of 12, and the other direction's by 0.13 eV on average (6% of the mean value), and by over 0.1 eV in 3 of 11. One ordered boundary or interface at 0 K isn't a real one, which is more disordered and has many routes.", "lab_check": "This sort missed its lab check, of activation energies in metals. Differences between guests in one metal were off by 0.41 eV, or 148% of their measured size. Differences between metals' self-diffusion were off by 0.50 eV, or 54% of their measured size. Most guests' measurements are of the triple product, which includes segregation, and were compared with the route's top over the guest in the perfect crystal. The median of three of our higher-energy boundaries stood for a polycrystal. Each was taken in its easiest direction, though a real polycrystal needs the harder ones too.", "clean_boundary": {"method": "r²SCAN", "crystal": "hcp", "disorientation_deg": 62.47, "energy_J_m2": 0.772, "excess_volume_A": 0.11, "work_of_separation_J_m2": 5.85, "roomiest_hole_radius_A": 2.06, "roomiest_hole_radius_in_the_bulk_A": 1.89, "repeat_in_coincidence_cells": 1, "found_by": "A search of 1,768 trials on interatomic potentials, ranked by the learned PET-MAD, varied the grains' slide, the boundary's number of atoms and its repeat, at the crystal's composition. r²SCAN relaxed the lowest candidates, and this is the lowest of those that ended soundly, or the simplest that ties with it."}, "in_the_perfect_crystal": [{"defect": "Cu on a site", "searched": {"PET-MAD": {"starts": 5, "forms": 1}, "r²SCAN": {"forms": 1}}, "forms": [{"form": "A", "Cu": {"neighbours_A": {"Ru": [2.65, 2.65, 2.65, 2.65, 2.65, 2.65, 2.71, 2.71, 2.71, 2.71, 2.71, 2.71]}, "next_atom_beyond_those_A": 3.78, "Voronoi_volume_A3": 13.6, "from_the_nearest_Ru_site_A": 0.0, "Bader_charge_e": 0.07}, "over_the_lowest_form_eV": {"r²SCAN": 0.0}}], "lowest_form_over_the_lowest_state_of_Cu_here_eV": {"r²SCAN": 0.0, "PBEsol": 0.0, "RPBE": 0.0}}, {"defect": "Cu in place of Ru, with one Ru vacancy", "searched": {"PET-MAD": {"starts": 40, "forms": 9, "paths": 29}, "r²SCAN": {"forms": 6, "paths": 2, "further_tops_looked_at": 2}}, "forms": [{"form": "A", "Cu": {"neighbours_A": {"Ru": [2.62, 2.62, 2.65, 2.67, 2.67, 2.67, 2.67, 2.7, 2.7, 2.72, 2.72]}, "next_atom_beyond_those_A": 3.76, "Voronoi_volume_A3": 14.6, "from_the_nearest_Ru_site_A": 0.03, "Bader_charge_e": 0.06}, "emptiest_Ru_site_before_it_was_emptied": {"neighbours_A": {"Ru": [2.64, 2.64, 2.64, 2.64, 2.64, 2.64, 2.7, 2.7, 2.7, 2.7, 2.7, 2.7]}, "next_atom_beyond_those_A": 3.78, "Voronoi_volume_A3": 13.5}, "nearest_atom_to_that_site_now_A": 2.61, "Cu_to_that_A": 2.62, "over_the_lowest_form_eV": {"r²SCAN": 0.0}}, {"form": "B", "Cu": {"neighbours_A": {"Ru": [2.64, 2.64, 2.64, 2.64, 2.65, 2.65, 2.69, 2.7, 2.71, 2.72, 2.76]}, "next_atom_beyond_those_A": 3.75, "Voronoi_volume_A3": 14.6, "from_the_nearest_Ru_site_A": 0.02, "Bader_charge_e": 0.05}, "emptiest_Ru_site_before_it_was_emptied": {"neighbours_A": {"Ru": [2.64, 2.64, 2.64, 2.64, 2.64, 2.64, 2.7, 2.7, 2.7, 2.7, 2.7, 2.7]}, "next_atom_beyond_those_A": 3.78, "Voronoi_volume_A3": 13.5}, "nearest_atom_to_that_site_now_A": 2.61, "Cu_to_that_A": 2.69, "over_the_lowest_form_eV": {"r²SCAN": 0.03}}], "lowest_form_over_the_lowest_state_of_Cu_here_eV": {"r²SCAN": 2.62, "PBEsol": 2.83, "RPBE": 2.45}, "main_hops": [{"hop": 1, "between_forms": ["A", "A"], "atoms_that_move_A": [["Cu", 2.59]], "Cu_at_the_top": {"neighbours_A": {"Ru": [2.42, 2.42, 2.42, 2.42]}, "next_atom_beyond_those_A": 2.97, "Voronoi_volume_A3": 17.1, "Bader_charge_e": 0.15}, "top_over_its_two_ends_eV": {"r²SCAN": [1.29, 1.29]}, "top_over_the_lowest_form_eV": {"r²SCAN": 1.29}}, {"hop": 2, "between_forms": ["A", "B"], "atoms_that_move_A": [["Ru", 2.6]], "Ru_at_the_top": {"neighbours_A": {"Ru": [2.42, 2.45, 2.46], "Cu": [2.48]}, "next_atom_beyond_those_A": 2.92, "Voronoi_volume_A3": 17.2, "Bader_charge_e": 0.05}, "top_over_its_two_ends_eV": {"r²SCAN": [2.12, 2.09]}, "top_over_the_lowest_form_eV": {"r²SCAN": 2.12}}], "lowest_route_in_any_direction": {"hops_in_a_repeat": 6, "repeat_A": 4.26, "highest_hop": 2, "migration_barrier_eV": {"r²SCAN": 2.12, "PBEsol": 2.18, "RPBE": 1.98}}}, {"defect": "Cu as an interstitial, or on a site beside an interstitial Ru atom", "not_calculated": "The learned potential put this defect's forms, and any routes that it found, over 1 eV above another's."}], "at_the_boundary": [{"defect": "Cu on a site", "searched": {"PET-MAD": {"starts": 24, "forms": 8}, "r²SCAN": {"forms": 2}}, "forms": [{"form": "A", "Cu": {"height_A": 1.25, "neighbours_A": {"Ru": [2.5, 2.58, 2.63, 2.63, 2.64, 2.64, 2.72, 2.72, 2.74, 2.74, 2.75]}, "next_atom_beyond_those_A": 3.68, "Voronoi_volume_A3": 14.0, "from_the_nearest_Ru_site_A": 0.04, "Bader_charge_e": 0.05}, "over_the_lowest_form_eV": {"r²SCAN": 0.0}}, {"form": "B", "Cu": {"height_A": 0.0, "neighbours_A": {"Ru": [2.6, 2.6, 2.66, 2.66, 2.66, 2.66, 2.68, 2.68, 2.68, 2.68, 2.76, 2.76]}, "next_atom_beyond_those_A": 3.76, "Voronoi_volume_A3": 13.5, "from_the_nearest_Ru_site_A": 0.03, "Bader_charge_e": 0.04}, "over_the_lowest_form_eV": {"r²SCAN": 0.04}}], "lowest_form_over_the_lowest_state_of_Cu_here_eV": {"r²SCAN": 0.0, "PBEsol": 0.0, "RPBE": 0.0}}, {"defect": "Cu in place of Ru, with one Ru vacancy", "searched": {"PET-MAD": {"starts": 174, "forms": 146, "paths": 292}, "r²SCAN": {"forms": 19, "paths": 15, "further_tops_looked_at": 15}}, "forms": [{"form": "A", "Cu": {"height_A": 1.09, "neighbours_A": {"Ru": [2.68, 2.68, 2.68, 2.68, 2.69, 2.7, 2.7, 2.7, 2.73, 2.73]}, "next_atom_beyond_those_A": 3.59, "Voronoi_volume_A3": 16.5, "from_the_nearest_Ru_site_A": 0.18, "Bader_charge_e": 0.08}, "emptiest_Ru_site_before_it_was_emptied": {"height_A": 1.26, "neighbours_A": {"Ru": [2.51, 2.6, 2.6, 2.6, 2.65, 2.65, 2.7, 2.7, 2.7, 2.7, 2.78]}, "next_atom_beyond_those_A": 3.69, "Voronoi_volume_A3": 13.8}, "nearest_atom_to_that_site_now_A": 2.34, "Cu_to_that_A": 2.34, "over_the_lowest_form_eV": {"r²SCAN": 0.0}}, {"form": "B", "Cu": {"height_A": 0.0, "neighbours_A": {"Ru": [2.6, 2.6, 2.63, 2.63, 2.66, 2.66, 2.66, 2.66, 2.69, 2.69, 2.75, 2.75]}, "next_atom_beyond_those_A": 3.75, "Voronoi_volume_A3": 13.4, "from_the_nearest_Ru_site_A": 0.02, "Bader_charge_e": 0.05}, "emptiest_Ru_site_before_it_was_emptied": {"height_A": 1.26, "neighbours_A": {"Ru": [2.51, 2.6, 2.6, 2.6, 2.65, 2.65, 2.7, 2.7, 2.7, 2.7, 2.78]}, "next_atom_beyond_those_A": 3.69, "Voronoi_volume_A3": 13.8}, "nearest_atom_to_that_site_now_A": 2.37, "Cu_to_that_A": 4.67, "over_the_lowest_form_eV": {"r²SCAN": 0.05}}, {"form": "C", "Cu": {"height_A": 1.25, "neighbours_A": {"Ru": [2.49, 2.57, 2.63, 2.63, 2.63, 2.63, 2.72, 2.73, 2.74, 2.74, 2.74]}, "next_atom_beyond_those_A": 3.63, "Voronoi_volume_A3": 13.9, "from_the_nearest_Ru_site_A": 0.05, "Bader_charge_e": 0.04}, "emptiest_Ru_site_before_it_was_emptied": {"height_A": 1.26, "neighbours_A": {"Ru": [2.51, 2.6, 2.6, 2.6, 2.65, 2.65, 2.7, 2.7, 2.7, 2.7, 2.78]}, "next_atom_beyond_those_A": 3.69, "Voronoi_volume_A3": 13.8}, "nearest_atom_to_that_site_now_A": 2.37, "Cu_to_that_A": 3.7, "over_the_lowest_form_eV": {"r²SCAN": 0.05}}, {"form": "D", "Cu": {"height_A": 1.25, "neighbours_A": {"Ru": [2.49, 2.56, 2.62, 2.63, 2.63, 2.64, 2.7, 2.72, 2.74, 2.77]}, "next_atom_beyond_those_A": 3.6, "Voronoi_volume_A3": 15.0, "from_the_nearest_Ru_site_A": 0.04, "Bader_charge_e": 0.06}, "emptiest_Ru_site_before_it_was_emptied": {"height_A": 1.26, "neighbours_A": {"Ru": [2.51, 2.6, 2.6, 2.6, 2.65, 2.65, 2.7, 2.7, 2.7, 2.7, 2.78]}, "next_atom_beyond_those_A": 3.69, "Voronoi_volume_A3": 13.8}, "nearest_atom_to_that_site_now_A": 2.39, "Cu_to_that_A": 2.7, "over_the_lowest_form_eV": {"r²SCAN": 0.09}}, {"form": "E", "Cu": {"height_A": 0.0, "neighbours_A": {"Ru": [2.71, 2.72, 2.73, 2.73, 2.74, 2.74, 2.74, 2.74, 2.74, 2.74, 2.75]}, "next_atom_beyond_those_A": 3.81, "Voronoi_volume_A3": 15.7, "from_the_nearest_Ru_site_A": 0.03, "Bader_charge_e": 0.06}, "emptiest_Ru_site_before_it_was_emptied": {"height_A": 2.32, "neighbours_A": {"Ru": [2.6, 2.65, 2.65, 2.67, 2.67, 2.69, 2.7, 2.7, 2.73, 2.73, 2.73, 2.73]}, "next_atom_beyond_those_A": 3.75, "Voronoi_volume_A3": 13.7}, "nearest_atom_to_that_site_now_A": 2.57, "Cu_to_that_A": 2.72, "over_the_lowest_form_eV": {"r²SCAN": 1.0}}, {"form": "F", "Cu": {"height_A": 2.32, "neighbours_A": {"Ru": [2.6, 2.65, 2.65, 2.69, 2.7, 2.7, 2.7, 2.71, 2.71, 2.73, 2.77]}, "next_atom_beyond_those_A": 3.74, "Voronoi_volume_A3": 15.0, "from_the_nearest_Ru_site_A": 0.01, "Bader_charge_e": 0.04}, "emptiest_Ru_site_before_it_was_emptied": {"height_A": 0.0, "neighbours_A": {"Ru": [2.7, 2.7, 2.71, 2.71, 2.71, 2.71, 2.73, 2.73, 2.73, 2.73, 2.78, 2.78]}, "next_atom_beyond_those_A": 3.77, "Voronoi_volume_A3": 14.6}, "nearest_atom_to_that_site_now_A": 2.71, "Cu_to_that_A": 2.72, "over_the_lowest_form_eV": {"r²SCAN": 1.1}}, {"form": "G", "Cu": {"height_A": 1.28, "neighbours_A": {"Ru": [2.64, 2.67, 2.67, 2.7, 2.7, 2.7, 2.71, 2.71, 2.72, 2.76, 2.76]}, "next_atom_beyond_those_A": 3.74, "Voronoi_volume_A3": 15.2, "from_the_nearest_Ru_site_A": 0.06, "Bader_charge_e": 0.06}, "emptiest_Ru_site_before_it_was_emptied": {"height_A": 1.33, "neighbours_A": {"Ru": [2.6, 2.64, 2.64, 2.65, 2.65, 2.66, 2.7, 2.7, 2.71, 2.71, 2.78, 2.78]}, "next_atom_beyond_those_A": 3.75, "Voronoi_volume_A3": 13.7}, "nearest_atom_to_that_site_now_A": 2.53, "Cu_to_that_A": 2.61, "over_the_lowest_form_eV": {"r²SCAN": 1.11}}, {"form": "H", "Cu": {"height_A": 1.32, "neighbours_A": {"Ru": [2.64, 2.65, 2.65, 2.66, 2.66, 2.67, 2.72, 2.73, 2.74, 2.79, 2.81]}, "next_atom_beyond_those_A": 3.73, "Voronoi_volume_A3": 15.2, "from_the_nearest_Ru_site_A": 0.02, "Bader_charge_e": 0.06}, "emptiest_Ru_site_before_it_was_emptied": {"height_A": 0.0, "neighbours_A": {"Ru": [2.7, 2.7, 2.71, 2.71, 2.71, 2.71, 2.73, 2.73, 2.73, 2.73, 2.78, 2.78]}, "next_atom_beyond_those_A": 3.77, "Voronoi_volume_A3": 14.6}, "nearest_atom_to_that_site_now_A": 2.69, "Cu_to_that_A": 2.69, "over_the_lowest_form_eV": {"r²SCAN": 1.15}}], "lowest_form_over_the_lowest_state_of_Cu_here_eV": {"r²SCAN": 1.92, "PBEsol": 2.12, "RPBE": 1.77}, "main_hops": [{"hop": 1, "between_forms": ["D", "D"], "atoms_that_move_A": [["Cu", 2.69]], "Cu_at_the_top": {"height_A": 1.02, "neighbours_A": {"Ru": [2.38, 2.49, 2.53, 2.57, 2.66, 2.73, 2.9, 2.94]}, "next_atom_beyond_those_A": 3.1, "Voronoi_volume_A3": 16.5, "Bader_charge_e": 0.1}, "top_over_its_two_ends_eV": {"r²SCAN": [0.45, 0.45]}, "top_over_the_lowest_form_eV": {"r²SCAN": 0.54}}, {"hop": 2, "between_forms": ["A", "C"], "atoms_that_move_A": [["Ru", 2.72]], "Ru_at_the_top": {"height_A": 0.97, "neighbours_A": {"Ru": [2.42, 2.5, 2.61, 2.66, 2.67, 2.92, 2.94], "Cu": [2.46]}, "next_atom_beyond_those_A": 3.22, "Voronoi_volume_A3": 16.4, "Bader_charge_e": 0.02}, "top_over_its_two_ends_eV": {"r²SCAN": [1.16, 1.11]}, "top_over_the_lowest_form_eV": {"r²SCAN": 1.16}}, {"hop": 3, "between_forms": ["C", "D"], "atoms_that_move_A": [["Ru", 2.24]], "Ru_at_the_top": {"height_A": 0.01, "neighbours_A": {"Ru": [2.43, 2.55, 2.6, 2.82, 2.84], "Cu": [3.07]}, "next_atom_beyond_those_A": 3.11, "Voronoi_volume_A3": 18.0, "Bader_charge_e": 0.14, "moment_muB": 1.05}, "top_over_its_two_ends_eV": {"r²SCAN": [1.13, 1.1]}, "top_over_the_lowest_form_eV": {"r²SCAN": 1.19}}, {"hop": 4, "between_forms": ["E", "F"], "atoms_that_move_A": [["Cu", 2.72]], "Cu_at_the_top": {"height_A": 1.17, "neighbours_A": {"Ru": [2.41, 2.43, 2.48, 2.5]}, "next_atom_beyond_those_A": 2.86, "Voronoi_volume_A3": 18.1, "Bader_charge_e": 0.13}, "top_over_its_two_ends_eV": {"r²SCAN": [1.23, 1.13]}, "top_over_the_lowest_form_eV": {"r²SCAN": 2.23}}, {"hop": 5, "between_forms": ["G", "H"], "atoms_that_move_A": [["Ru", 2.69]], "Ru_at_the_top": {"height_A": 0.66, "neighbours_A": {"Ru": [2.44, 2.5, 2.56, 2.8, 2.9, 2.93, 2.94], "Cu": [2.45]}, "next_atom_beyond_those_A": 3.47, "Voronoi_volume_A3": 17.8, "Bader_charge_e": 0.06, "moment_muB": 0.74}, "top_over_its_two_ends_eV": {"r²SCAN": [1.86, 1.82]}, "top_over_the_lowest_form_eV": {"r²SCAN": 2.97}}], "lowest_route_along_[1-210]": {"hops_in_a_repeat": 5, "repeat_A": {"[1-210]": 2.7, "[30-3-2]": 0.0}, "highest_hop": 3, "migration_barrier_eV": {"r²SCAN": 1.19, "PBEsol": 1.19, "RPBE": 1.13}}, "lowest_route_along_[30-3-2]": {"hops_in_a_repeat": 15, "repeat_A": {"[1-210]": 1.35, "[30-3-2]": 8.22}, "highest_hop": 5, "migration_barrier_eV": {"r²SCAN": 2.97, "PBEsol": 3.09, "RPBE": 2.79}}}, {"defect": "Cu as an interstitial, or on a site beside an interstitial Ru atom", "not_calculated": "The learned potential put this defect's forms, and any routes that it found, over 1 eV above another's."}], "result": {"in the perfect crystal": {"carried_in_r²SCAN_by": "Cu in place of Ru, with one Ru vacancy", "activation_energy_eV": {"r²SCAN": 4.74, "PBEsol": 5.02, "RPBE": 4.43}}, "along [1-210]": {"carried_in_r²SCAN_by": "Cu in place of Ru, with one Ru vacancy", "activation_energy_eV": {"r²SCAN": 3.1, "PBEsol": 3.31, "RPBE": 2.9}}, "along [30-3-2]": {"carried_in_r²SCAN_by": "Cu in place of Ru, with one Ru vacancy", "activation_energy_eV": {"r²SCAN": 4.89, "PBEsol": 5.21, "RPBE": 4.56}}, "easiest_top_over_the_lowest_state_in_the_perfect_crystal_eV": {"r²SCAN": 2.5, "PBEsol": 2.69, "RPBE": 2.34}, "easiest_direction_less_the_perfect_crystal_eV": {"r²SCAN": -1.64, "PBEsol": -1.71, "RPBE": -1.53}, "with_the_segregation_energy_counted": {"about": "That difference plus the segregation energy is the change in the activation energy of the flux of Cu, while it's dilute and in equilibrium with the perfect crystal. A strongly bound one soon fills its sites, and then gains less.", "easiest_direction_less_the_perfect_crystal_eV": {"r²SCAN": -2.24, "PBEsol": -2.33, "RPBE": -2.09}, "agreement": "The methods agree on the sign. In r²SCAN, PBEsol and RPBE that flux has a lower activation energy along the boundary. They span 0.24 eV, or 10% of the largest."}, "log10_rates": {"about": "The common logarithm of (kT/h) exp(−E/kT), per second, with that activation energy as E. The prefactor is assumed, and entropies and correlation are left out, so it may be off by a few powers of ten.", "at_100_C": {"easiest direction": {"r²SCAN": -29.0, "PBEsol": -31.8, "RPBE": -26.3, "spread": 5.5}, "perfect crystal": {"r²SCAN": -51.1, "PBEsol": -54.9, "RPBE": -46.9, "spread": 8.0}}, "at_400_C": {"easiest direction": {"r²SCAN": -10.1, "PBEsol": -11.6, "RPBE": -8.6, "spread": 3.0}, "perfect crystal": {"r²SCAN": -22.3, "PBEsol": -24.4, "RPBE": -20.0, "spread": 4.4}}}}, "structures": {"of": "Cu in place of Ru, with one Ru vacancy, at the boundary, relaxed in r²SCAN", "cell_A": [[8.1123, 0.0, 0.0], [4.0562, 8.2173, 0.0], [0.0, 0.0, 26.9493]], "boundary_at_z_A": 13.47, "symbols": "Ru Ru Ru Ru Ru Ru Ru Ru Ru Ru Ru Ru Ru Ru Ru Ru Ru Ru Ru Ru Ru Ru Ru Ru Ru Ru Ru Ru Ru Ru Ru Ru Ru Ru Ru Ru Ru Ru Ru Ru Ru Ru Ru Ru Ru Ru Ru Ru Ru Ru Ru Ru Ru Ru Ru Ru Ru Ru Ru Ru Ru Ru Ru Ru Ru Ru Ru Ru Ru Ru Ru Ru Ru Ru Ru Ru Ru Ru Ru Ru Ru Ru Ru Ru Ru Ru Ru Ru Ru Ru Ru Ru Ru Ru Ru Ru Ru Ru Ru Ru Ru Ru Ru Ru Ru Ru Ru Ru Ru Ru Ru Ru Ru Ru Ru Ru Ru Ru Ru Ru Ru Ru Ru Ru Ru Ru Ru Ru Ru Ru Cu", "lowest_form_A": [[2.03, 3.55, 0.0], [-0.68, 7.32, 0.0], [2.03, 1.07, 1.26], [0.68, 5.48, 1.33], [0.68, 5.48, 25.62], [2.03, 1.07, 25.69], [4.73, 3.55, 0.0], [2.03, 7.32, 0.0], [4.73, 1.07, 1.26], [3.38, 5.48, 1.33], [3.38, 5.48, 25.62], [4.73, 1.07, 25.69], [7.44, 3.55, 0.0], [4.73, 7.32, 0.0], [7.44, 1.07, 1.26], [6.08, 5.48, 1.33], [6.08, 5.48, 25.62], [7.44, 1.07, 25.69], [0.67, 3.08, 2.33], [-0.68, 7.54, 2.62], [-0.68, 5.1, 3.58], [2.03, 1.34, 3.85], [0.67, 7.1, 4.83], [0.68, 3.34, 5.01], [0.68, 0.89, 6.05], [-0.68, 5.33, 6.24], [2.03, 2.9, 7.26], [0.67, 7.33, 7.46], [0.67, 4.88, 8.49], [0.68, 1.12, 8.67], [-0.68, 6.91, 9.69], [2.02, 3.13, 9.91], [2.04, 0.67, 10.87], [0.68, 5.13, 11.17], [0.69, 2.72, 12.16], [-0.68, 4.65, 13.48], [2.01, 0.91, 13.49], [0.68, 2.73, 14.8], [0.68, 5.15, 15.79], [2.04, 0.66, 16.08], [2.02, 3.14, 17.03], [-0.68, 6.92, 17.22], [0.68, 1.12, 18.27], [0.67, 4.89, 18.46], [0.67, 7.33, 19.48], [2.03, 2.9, 19.69], [-0.68, 5.33, 20.71], [0.68, 0.89, 20.89], [0.68, 3.34, 21.94], [0.68, 7.1, 22.12], [2.03, 1.35, 23.1], [-0.68, 5.1, 23.37], [-0.68, 7.54, 24.32], [0.68, 3.08, 24.62], [3.38, 3.08, 2.33], [2.03, 7.54, 2.62], [2.03, 5.1, 3.58], [4.73, 1.34, 3.85], [3.38, 7.1, 4.83], [3.38, 3.33, 5.02], [3.38, 0.89, 6.05], [2.03, 5.33, 6.24], [4.73, 2.9, 7.26], [3.38, 7.32, 7.46], [3.38, 4.88, 8.49], [3.38, 1.12, 8.68], [2.02, 6.88, 9.65], [4.74, 3.13, 9.91], [4.72, 0.67, 10.87], [3.38, 5.13, 11.16], [3.38, 2.7, 12.16], [2.05, 7.14, 12.24], [2.02, 4.68, 13.48], [4.75, 0.91, 13.49], [2.06, 7.14, 14.72], [3.38, 2.71, 14.79], [3.38, 5.12, 15.79], [4.72, 0.66, 16.08], [4.75, 3.14, 17.03], [2.02, 6.88, 17.3], [3.38, 1.12, 18.27], [3.38, 4.88, 18.46], [3.38, 7.33, 19.48], [4.73, 2.9, 19.69], [2.03, 5.34, 20.71], [3.38, 0.89, 20.9], [3.38, 3.33, 21.93], [3.38, 7.1, 22.12], [4.73, 1.35, 23.1], [2.03, 5.1, 23.37], [2.03, 7.54, 24.33], [3.38, 3.08, 24.62], [6.08, 3.08, 2.33], [4.73, 7.54, 2.62], [4.73, 5.1, 3.58], [7.44, 1.34, 3.85], [6.08, 7.1, 4.83], [6.08, 3.34, 5.01], [6.08, 0.89, 6.05], [4.73, 5.33, 6.24], [7.44, 2.89, 7.26], [6.09, 7.33, 7.46], [6.09, 4.88, 8.49], [6.08, 1.12, 8.67], [4.74, 6.88, 9.65], [7.44, 3.12, 9.93], [7.44, 0.68, 10.86], [6.08, 5.13, 11.17], [6.07, 2.72, 12.16], [4.71, 7.14, 12.24], [4.73, 4.68, 13.48], [7.44, 0.92, 13.48], [4.7, 7.14, 14.72], [6.08, 2.73, 14.8], [6.09, 5.15, 15.79], [7.44, 0.69, 16.09], [7.44, 3.12, 17.03], [4.74, 6.88, 17.3], [6.08, 1.12, 18.27], [6.09, 4.89, 18.46], [6.09, 7.33, 19.48], [7.44, 2.89, 19.7], [4.73, 5.34, 20.71], [6.08, 0.89, 20.89], [6.08, 3.34, 21.94], [6.08, 7.1, 22.12], [7.44, 1.34, 23.1], [4.73, 5.1, 23.37], [4.73, 7.54, 24.32], [6.08, 3.08, 24.62], [-0.68, 7.1, 12.39]], "top_of_the_easiest_route_A": [[2.03, 3.55, 0.0], [-0.68, 7.32, 0.0], [2.03, 1.07, 1.26], [0.68, 5.48, 1.33], [0.68, 5.48, 25.62], [2.03, 1.07, 25.69], [4.73, 3.55, 0.0], [2.03, 7.32, 0.0], [4.73, 1.07, 1.26], [3.38, 5.48, 1.33], [3.38, 5.48, 25.62], [4.73, 1.07, 25.69], [7.44, 3.55, 0.0], [4.73, 7.32, 0.0], [7.44, 1.07, 1.26], [6.08, 5.48, 1.33], [6.08, 5.48, 25.62], [7.44, 1.07, 25.69], [0.67, 3.08, 2.33], [-0.68, 7.54, 2.63], [-0.68, 5.1, 3.58], [2.03, 1.35, 3.85], [0.68, 7.11, 4.84], [0.68, 3.34, 5.01], [0.68, 0.89, 6.07], [-0.67, 5.34, 6.25], [2.03, 2.9, 7.27], [0.68, 7.33, 7.47], [0.68, 4.89, 8.5], [0.67, 1.13, 8.69], [-0.66, 6.91, 9.68], [2.02, 3.14, 9.91], [2.04, 0.68, 10.86], [0.7, 5.14, 11.18], [0.68, 2.71, 12.14], [-0.66, 4.67, 13.49], [2.04, 0.89, 13.47], [-0.67, 7.14, 14.71], [0.7, 2.7, 14.79], [0.69, 5.14, 15.76], [2.03, 0.67, 16.07], [2.03, 3.11, 17.04], [-0.67, 6.88, 17.26], [0.67, 1.12, 18.26], [0.68, 4.88, 18.45], [0.68, 7.32, 19.47], [2.03, 2.89, 19.69], [-0.67, 5.33, 20.7], [0.67, 0.89, 20.89], [0.68, 3.34, 21.94], [0.68, 7.1, 22.11], [2.03, 1.34, 23.1], [-0.68, 5.1, 23.37], [-0.68, 7.54, 24.32], [0.67, 3.08, 24.62], [3.38, 3.08, 2.33], [2.03, 7.54, 2.63], [2.03, 5.1, 3.58], [4.73, 1.35, 3.85], [3.38, 7.11, 4.84], [3.38, 3.34, 5.02], [3.38, 0.89, 6.06], [2.03, 5.33, 6.25], [4.73, 2.91, 7.27], [3.37, 7.34, 7.48], [3.38, 4.89, 8.51], [3.39, 1.13, 8.69], [2.02, 6.93, 9.72], [4.74, 3.15, 9.93], [4.75, 0.68, 10.85], [3.36, 5.16, 11.2], [3.39, 2.69, 12.15], [2.17, 6.95, 13.46], [2.04, 4.53, 13.47], [4.76, 0.88, 13.47], [3.39, 2.69, 14.8], [3.36, 5.14, 15.75], [4.76, 0.66, 16.08], [4.72, 3.13, 17.03], [2.03, 6.92, 17.23], [3.39, 1.12, 18.26], [3.38, 4.88, 18.45], [3.37, 7.33, 19.48], [4.73, 2.9, 19.68], [2.03, 5.33, 20.7], [3.38, 0.88, 20.88], [3.38, 3.34, 21.94], [3.38, 7.1, 22.12], [4.73, 1.34, 23.1], [2.03, 5.1, 23.36], [2.03, 7.54, 24.32], [3.38, 3.08, 24.62], [6.08, 3.08, 2.33], [4.73, 7.54, 2.63], [4.73, 5.11, 3.58], [7.44, 1.35, 3.85], [6.08, 7.11, 4.84], [6.08, 3.34, 5.02], [6.08, 0.9, 6.06], [4.73, 5.34, 6.25], [7.44, 2.9, 7.27], [6.09, 7.33, 7.47], [6.09, 4.89, 8.5], [6.08, 1.13, 8.69], [4.73, 6.89, 9.66], [7.45, 3.15, 9.93], [7.41, 0.65, 10.88], [6.07, 5.14, 11.16], [6.09, 2.73, 12.15], [4.71, 7.14, 12.23], [4.72, 4.66, 13.47], [7.46, 0.96, 13.47], [4.72, 7.13, 14.71], [6.08, 2.71, 14.79], [6.08, 5.13, 15.78], [7.42, 0.66, 16.07], [7.45, 3.14, 17.02], [4.72, 6.88, 17.29], [6.08, 1.12, 18.26], [6.09, 4.88, 18.44], [6.09, 7.32, 19.47], [7.44, 2.9, 19.68], [4.73, 5.33, 20.7], [6.08, 0.89, 20.9], [6.08, 3.33, 21.92], [6.08, 7.1, 22.11], [7.44, 1.34, 23.1], [4.73, 5.1, 23.37], [4.73, 7.54, 24.32], [6.08, 3.08, 24.62], [-0.64, 7.11, 12.23]]}, "run_times": ["search for forms and paths on the learned potential PET-MAD, 16 runs (95 to 132 atoms): 2 to 3,589 s each on 8 vCPUs (AMD EPYC, Intel Xeon).", "search for forms and paths on the learned potential PET-MAD, 2 runs (131 to 133 atoms): 1,306 to 6,339 s each on 16 vCPUs (AMD EPYC).", "r²SCAN relaxations of forms, paths and saddles in the DFT code, 57 runs (95 to 132 atoms): 133 to 2,518 s each on 8 vCPUs (AMD EPYC, Intel Xeon).", "r²SCAN single point, with a search for lower electronic states, in the DFT code, 16 runs (131 to 132 atoms): 45 to 85 s each on one H200.", "PBEsol stresses of the perfect crystal, for its lattice, in the DFT code (2 atoms): 13 s on 16 vCPUs (AMD EPYC).", "PBEsol single point, with a search for lower electronic states, in the DFT code, 8 runs (131 to 132 atoms): 24 to 30 s each on one H200.", "RPBE stresses of the perfect crystal, for its lattice, in the DFT code (2 atoms): 13 s on 16 vCPUs (AMD EPYC).", "RPBE single point, with a search for lower electronic states, in the DFT code, 8 runs (131 to 132 atoms): 24 to 34 s each on one H200.", "r²SCAN single point, with a search for lower electronic states, in the DFT code, 6 runs (95 to 96 atoms): 554 to 676 s each on 8 vCPUs (AMD EPYC).", "PBEsol single point, with a search for lower electronic states, in the DFT code, 5 runs (95 to 96 atoms): 238 to 297 s each on 8 vCPUs (AMD EPYC).", "RPBE single point, with a search for lower electronic states, in the DFT code, 5 runs (95 to 96 atoms): 251 to 352 s each on 8 vCPUs (AMD EPYC)."]}